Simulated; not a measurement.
{"formula": "Mg3Rh2Pt", "space_group": "P-3m1", "property": "Bader charges", "method": {"name": "r²SCAN, with Bader's analysis of the density", "program": "our DFT code", "known_error": "In our tests on over 100 crystals, our DFT code's and VASP's mean charges of an element differed by 0.01 e in the median, and by about 0.3 e at most, in perchlorates, where our DFT code's match a calculation with all the electrons."}, "notes": ["Sites are numbered by element in the order of the structure's list, and are given only where an element's atoms differ by 0.05 e or more.", "A Bader charge is not an oxidation state: in a salt it's usually smaller, and in an alloy it also counts how the atoms share the space.", "Our own script averages the atoms' charges, and gives any maximum of the density on a bond between two like atoms of a non-metal or metalloid to those atoms.", "Electrons between the atoms, as in an electride, count as an atom's unless the density has a maximum there.", "The values leave out spin–orbit coupling."], "caution": "The crystal's structure or ground state is in some doubt; see the notes after the results.", "structure": {"cell": {"a": 4.384, "c": 10.741}, "sites": [["Mg", "2c", 0, 0, 0.2478], ["Mg", "2d", "1/3", "2/3", 0.0811], ["Mg", "2d", "1/3", "2/3", 0.5832], ["Rh", "1a", 0, 0, 0], ["Rh", "1b", 0, 0, 0.5], ["Rh", "2d", "1/3", "2/3", 0.8324], ["Pt", "2d", "1/3", "2/3", 0.3332]], "relaxed_in": "r²SCAN", "starting_structure": "a guess, made by putting other elements into another crystal's structure, and relaxing or resizing it with learned potentials"}, "values": {"mean_charges_e": {"Mg": 1.6, "Rh": -1.44, "Pt": -1.93}, "charges_of_unlike_sites_e": {"Rh1": -1.62, "Rh2": -1.26, "Rh3": -1.43}, "mean_basin_volumes_Å3": {"Mg": 5.1, "Rh": 23.7, "Pt": 26.9}}, "ground_state": {"method": "r²SCAN", "program": "our DFT code", "energy_above_hull_meV_per_atom": 0, "magnetic_order": "none"}, "notes_on_the_results": {"notes": ["The remaining notes are on the crystal's structure and ground state.", "Learned potentials relaxed some other structures of this formula and put them higher, and DFT didn't calculate them, so one may still be lower."]}, "run_times": {"this_property": ["Our DFT code, r²SCAN single point with Bader charges (12 atoms, 605 k-points): 31 s on 4 vCPUs (Intel Xeon)."]}}